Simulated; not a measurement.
{"series": "O replaced by 2 F, on fluorinated bixbyite In₂O₃(111), with 3.4 bridging F per nm²", "what_changes": "the coverage", "about": "These values are gathered from the members' own records, and the series may have further members that aren't given here. A pair of members is compared in the methods that have both. The methods disagree on it if two put it in opposite orders, each by more than any stated margin, and it's otherwise too close to tell if one is within that margin. Signs are counted likewise. A percentage is null where the mean size is within the margin. Agreement between methods doesn't show that they're right.", "quantities": [{"quantity": "the mean energy of O(surface) + 2 HF(g) → 2 F(surface) + H₂O(g), in eV", "methods_and_checks": ["r²SCAN+rVV10, on the lowest structures that a search on learned potentials and DFT's relaxations found. A mean or a change counts from the starting surface. RPBE, rev-vdW-DF2 and HSE06 are single points on the r²SCAN+rVV10 structures and lattice, and of those only rev-vdW-DF2 has dispersion. The cell keeps the untreated lattice, so a modified layer can be strained. Energies have no zero-point, thermal or spin–orbit terms, and none is a barrier. These values haven't been checked against measurements."], "members": [{"member": "0.6 per nm², or 1 for each (1×1) cell of the unreconstructed face", "note": "Back bonds broken in the cell, besides those of the atoms that were exchanged: 0. Added atoms that lie beneath a neighbour: 1.", "r²SCAN+rVV10": -1.64, "RPBE": -0.97, "rev-vdW-DF2": -1.29, "HSE06": -1.31}, {"member": "1.1 per nm², or 2 for each (1×1) cell of the unreconstructed face", "note": "Back bonds broken in the cell, besides those of the atoms that were exchanged: 0. Added atoms that lie beneath a neighbour: 1.", "r²SCAN+rVV10": -1.56, "RPBE": -0.78, "rev-vdW-DF2": -1.16, "HSE06": -1.19}, {"member": "1.7 per nm², or 3 for each (1×1) cell of the unreconstructed face", "note": "Back bonds broken in the cell, besides those of the atoms that were exchanged: 0. Added atoms that lie beneath a neighbour: 2.", "r²SCAN+rVV10": -1.58, "RPBE": -0.84, "rev-vdW-DF2": -1.19, "HSE06": -1.22}, {"member": "2.3 per nm², or 4 for each (1×1) cell of the unreconstructed face", "note": "Back bonds broken in the cell, besides those of the atoms that were exchanged: 2 (1 of them to the starting surface's bridging OH, NHₓ or F). Added atoms that lie beneath a neighbour: 1. New bonds among the surface's own atoms: 2 In–F and 1 In–O.", "r²SCAN+rVV10": -1.56, "RPBE": -0.85, "rev-vdW-DF2": -1.19, "HSE06": -1.2}, {"member": "3.4 per nm², or 6 for each (1×1) cell of the unreconstructed face", "note": "Back bonds broken in the cell, besides those of the atoms that were exchanged: 3 (2 of them to the starting surface's bridging OH, NHₓ or F). Added atoms that lie beneath a neighbour: 2. New bonds among the surface's own atoms: 2 In–F and 1 In–O.", "r²SCAN+rVV10": -1.51, "RPBE": -0.78, "rev-vdW-DF2": -1.12, "HSE06": -1.15}], "agreement": {"margin": 0.03, "all methods": {"on_each_member's_sign": {"agree": 5, "disagree": 0}, "on_each_pair's_order": {"agree": 6, "disagree": 0, "too_close_to_tell": 4}}, "RPBE against r²SCAN+rVV10": {"on_each_member's_sign": {"agree": 5, "disagree": 0}, "on_each_pair's_order": {"agree": 6, "disagree": 0, "too_close_to_tell": 4}, "mean_difference": 0.726, "mean_absolute_difference_as_percent_of_the_mean_size": 46.2, "mean_absolute_difference_in_changes_between_members_as_percent_of_their_mean_size": 89.3}, "rev-vdW-DF2 against r²SCAN+rVV10": {"on_each_member's_sign": {"agree": 5, "disagree": 0}, "on_each_pair's_order": {"agree": 7, "disagree": 0, "too_close_to_tell": 3}, "mean_difference": 0.38, "mean_absolute_difference_as_percent_of_the_mean_size": 24.2, "mean_absolute_difference_in_changes_between_members_as_percent_of_their_mean_size": 42.9}, "HSE06 against r²SCAN+rVV10": {"on_each_member's_sign": {"agree": 5, "disagree": 0}, "on_each_pair's_order": {"agree": 7, "disagree": 0, "too_close_to_tell": 3}, "mean_difference": 0.356, "mean_absolute_difference_as_percent_of_the_mean_size": 22.7, "mean_absolute_difference_in_changes_between_members_as_percent_of_their_mean_size": 28.6}}}, {"quantity": "the rise of the vacuum level over the slab's inside, in eV", "methods_and_checks": ["r²SCAN+rVV10, on the lowest structures that a search on learned potentials and DFT's relaxations found. A mean or a change counts from the starting surface. RPBE, rev-vdW-DF2 and HSE06 are single points on the r²SCAN+rVV10 structures and lattice, and of those only rev-vdW-DF2 has dispersion. The cell keeps the untreated lattice, so a modified layer can be strained. Energies have no zero-point, thermal or spin–orbit terms, and none is a barrier. These values haven't been checked against measurements. A rebuilt layer's shift of levels depends on the structure that its search ended in, which all the methods share. In 76 such layers a second search moved it by a mean 22% (0.24 eV) in r²SCAN+rVV10, and by up to 2 eV, with a change of sign. It moved 78 plain overlayers' shifts by a mean 4%, and seven of those by 0.05 to 0.5 eV."], "members": [{"member": "0.6 per nm², or 1 for each (1×1) cell of the unreconstructed face", "r²SCAN+rVV10": 0.01, "RPBE": 0.02, "rev-vdW-DF2": 0.02, "HSE06": 0.01}, {"member": "1.1 per nm², or 2 for each (1×1) cell of the unreconstructed face", "r²SCAN+rVV10": 0.02, "RPBE": 0.03, "rev-vdW-DF2": 0.03, "HSE06": 0.02}, {"member": "1.7 per nm², or 3 for each (1×1) cell of the unreconstructed face", "r²SCAN+rVV10": 0.23, "RPBE": 0.22, "rev-vdW-DF2": 0.21, "HSE06": 0.25}, {"member": "2.3 per nm², or 4 for each (1×1) cell of the unreconstructed face", "r²SCAN+rVV10": 0.31, "RPBE": 0.31, "rev-vdW-DF2": 0.3, "HSE06": 0.34}, {"member": "3.4 per nm², or 6 for each (1×1) cell of the unreconstructed face", "r²SCAN+rVV10": 0.3, "RPBE": 0.31, "rev-vdW-DF2": 0.3, "HSE06": 0.33}], "agreement": {"margin": 0.03, "all methods": {"on_each_member's_sign": {"agree": 3, "disagree": 0, "too_close_to_tell": 2}, "on_each_pair's_order": {"agree": 8, "disagree": 0, "too_close_to_tell": 2}}, "RPBE against r²SCAN+rVV10": {"on_each_member's_sign": {"agree": 3, "disagree": 0, "too_close_to_tell": 2}, "on_each_pair's_order": {"agree": 8, "disagree": 0, "too_close_to_tell": 2}, "mean_difference": 0.004, "mean_absolute_difference_as_percent_of_the_mean_size": 4.6, "mean_absolute_difference_in_changes_between_members_as_percent_of_their_mean_size": 5.7}, "rev-vdW-DF2 against r²SCAN+rVV10": {"on_each_member's_sign": {"agree": 3, "disagree": 0, "too_close_to_tell": 2}, "on_each_pair's_order": {"agree": 8, "disagree": 0, "too_close_to_tell": 2}, "mean_difference": -0.002, "mean_absolute_difference_as_percent_of_the_mean_size": 5.7, "mean_absolute_difference_in_changes_between_members_as_percent_of_their_mean_size": 9.1}, "HSE06 against r²SCAN+rVV10": {"on_each_member's_sign": {"agree": 3, "disagree": 0, "too_close_to_tell": 2}, "on_each_pair's_order": {"agree": 8, "disagree": 0, "too_close_to_tell": 2}, "mean_difference": 0.016, "mean_absolute_difference_as_percent_of_the_mean_size": 9.2, "mean_absolute_difference_in_changes_between_members_as_percent_of_their_mean_size": 10.2}}}, {"quantity": "the energy to take off InF₃(g), in eV", "methods_and_checks": ["r²SCAN+rVV10. Each value is one local removal from the lowest structure that a search found, with ligands from within 5 Å. What stays behind was only relaxed, so a value is an upper bound, and can jump by several eV between members with the atom that was within reach and how well its hole heals. All the methods share those structures, so their agreement doesn't make such a jump a trend in etching. None has been checked against a measurement. RPBE, rev-vdW-DF2 and HSE06 are single points on the r²SCAN+rVV10 structures and lattice, and of those only rev-vdW-DF2 has dispersion. The cell keeps the untreated lattice, so a modified layer can be strained. Energies have no zero-point, thermal or spin–orbit terms, and none is a barrier."], "members": [{"member": "0.6 per nm², or 1 for each (1×1) cell of the unreconstructed face", "note": "Bonds cut: 3 In–O and 4 In–F. It had 3 of its 3 ligands already.", "r²SCAN+rVV10": 7.71, "RPBE": 4.85, "rev-vdW-DF2": 6.53, "HSE06": 6.31}, {"member": "1.1 per nm², or 2 for each (1×1) cell of the unreconstructed face", "note": "Bonds cut: 3 In–O and 4 In–F. It had 3 of its 3 ligands already.", "r²SCAN+rVV10": 6.13, "RPBE": 3.34, "rev-vdW-DF2": 5.04, "HSE06": 4.72}, {"member": "1.7 per nm², or 3 for each (1×1) cell of the unreconstructed face", "note": "Bonds cut: 3 In–O and 4 In–F. It had 3 of its 3 ligands already.", "r²SCAN+rVV10": 5.93, "RPBE": 3.04, "rev-vdW-DF2": 4.83, "HSE06": 4.43}, {"member": "2.3 per nm², or 4 for each (1×1) cell of the unreconstructed face", "note": "Bonds cut: 3 In–O and 4 In–F. It had 3 of its 3 ligands already.", "r²SCAN+rVV10": 5.81, "RPBE": 3.31, "rev-vdW-DF2": 4.85, "HSE06": 4.43}, {"member": "3.4 per nm², or 6 for each (1×1) cell of the unreconstructed face", "note": "Bonds cut: 3 In–O and 3 In–F. It had 3 of its 3 ligands already.", "r²SCAN+rVV10": 5.36, "RPBE": 2.47, "rev-vdW-DF2": 4.28, "HSE06": 3.84}], "agreement": {"margin": 0.03, "all methods": {"on_each_member's_sign": {"agree": 5, "disagree": 0}, "on_each_pair's_order": {"agree": 8, "disagree": 1, "too_close_to_tell": 1}}, "RPBE against r²SCAN+rVV10": {"on_each_member's_sign": {"agree": 5, "disagree": 0}, "on_each_pair's_order": {"agree": 8, "disagree": 1, "too_close_to_tell": 1}, "mean_difference": -2.79, "mean_absolute_difference_as_percent_of_the_mean_size": 45.0, "mean_absolute_difference_in_changes_between_members_as_percent_of_their_mean_size": 17.5}, "rev-vdW-DF2 against r²SCAN+rVV10": {"on_each_member's_sign": {"agree": 5, "disagree": 0}, "on_each_pair's_order": {"agree": 9, "disagree": 0, "too_close_to_tell": 1}, "mean_difference": -1.08, "mean_absolute_difference_as_percent_of_the_mean_size": 17.5, "mean_absolute_difference_in_changes_between_members_as_percent_of_their_mean_size": 9.2}, "HSE06 against r²SCAN+rVV10": {"on_each_member's_sign": {"agree": 5, "disagree": 0}, "on_each_pair's_order": {"agree": 9, "disagree": 0, "too_close_to_tell": 1}, "mean_difference": -1.44, "mean_absolute_difference_as_percent_of_the_mean_size": 23.3, "mean_absolute_difference_in_changes_between_members_as_percent_of_their_mean_size": 7.6}}}]}